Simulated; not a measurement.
{"material": "R-3m PtCoO₂(0001) on P2/c ScTaO₄(110)", "family": "metals on semiconductors and insulators", "design": {"substrate": "ScTaO4", "film": "PtCoO2", "fit": 1}, "method": "One abrupt interface between two stoichiometric slabs in vacuum, at 0 K, with the film strained to the substrate. Indices are on the axes of each space group's standard setting. Each crystal was relaxed beforehand in r²SCAN+rVV10 in VASP. The learned potential PET-MAD ranked its faces and endings, and with D3 chose the arrangement, and but for magnetic metals and some other magnets set the film's thinning and inner displacements and each slab's far face, which DFT holds as they are. r²SCAN+rVV10 in our DFT code (PAW, 480 eV, dipole correction) relaxed up to 6 Å on each side of the interface, and the same atoms of each slab alone, for up to three pairs of endings. The values are those of the pair with the highest work of separation less the cost of its two cuts, which is the potential's less what the bare slabs gain in DFT. Band edges are those of the unstrained bulk crystals in HSE06, plus any spin–orbit shift from r²SCAN in VASP, lined up by the atoms' potentials in each slab's middle, and followed to the interface along any field there.", "check_against_measurements": {"summary": "The barriers were compared with published measurements on 249 pairs, whatever face was measured and with a pair's two barriers related by its measured gap, and were 0.45 eV off for electrons and 0.53 for holes (root mean square), with the largest misses on wide gaps. Their differences between two substrates under one metal beat predicting none, though for electrons only narrowly without the gaps of over 5 eV, but those between two metals on one substrate didn't: they were 0.44 eV off against 0.38, though 70% of those measured at 0.2 eV or more had the right sign. The works were compared with those of 62 pairs, mostly from liquid drops on ceramics or glass and then raised by 28% (the median by which the solid metals' calculated surface energies exceed their liquids' measured surface tensions), and were 0.76 J/m² too high on average, most of all on nitrides, SiC and diamond, and their differences were worse than predicting none (1.04 against 0.54 J/m²). The dipole is unchecked. Where two metals' barriers were calculated to differ by 0.65 eV or more, the measured difference was typically a third of that, so a ranking of metals is the calculation's, and may not hold in real contacts. The 25 electron barriers that were calculated at 0.6 eV or less, with 1.5 eV or more for holes, were 0.5 eV too low on average. About a fifth of the library was added after this comparison: most of its magnets, ordered alloys and semimetals, every crystal of over 24 atoms, and those with Pr, Nd or a noble gas. Eleven electron barriers with those metals, seven of them Cr's, were then 0.77 eV off, or 0.43 without Cr on BN, which was 2.2 eV too low. Three more were stopped unfinished.", "properties": {"electron barrier": {"bar": "missed, with an error in a change of substrate of 0.63 eV, against a bar of 0.40 and 1.31 for predicting no change", "least_change_taken_as_resolved": "0.65 eV"}, "hole barrier": {"bar": "missed, with an error in a change of substrate of 0.80 eV, against a bar of 0.40 and 1.71 for predicting no change", "least_change_taken_as_resolved": "0.8 eV"}}, "failed": {"a barrier's change between two metals on one substrate": "an error of 0.44 eV, against a bar of 0.40 and 0.38 for predicting no change", "work of separation": "an error in a change of 1.04 J/m², against a bar of 0.45 and 0.54 for predicting no change"}}, "known_limit": "Against measurements of liquid metals on crystals with a gap, this method's works of separation did worse than predicting no change. They are those of ideal, clean faces, and can be many times the measured ones, above all on diamond, SiC and nitrides.", "warnings": ["Nothing tests how far the two crystals would react in time, or whether this interface could be grown. Other faces, endings or oxygen contents can give very different values."], "substrate": {"formula": "ScTaO4", "space_group": "P2/c", "lattice_lengths_A": [4.803, 5.675, 5.108], "face": "(110)", "cells_in_the_ending": 1, "outer_planes_before_relaxing": "ScTaO₂, O₂ at 0.8 Å, O₂ at 2.0 Å, ScTaO₂ at 2.7 Å", "on_the_relaxed_bare_face": "each element's outermost atom lies at a depth of 0.0 Å for O, 0.6 Å for Sc and 0.7 Å for Ta", "hse06_gap_eV": 5.79, "r2scan_rvv10_gap_without_spin_orbit_coupling_eV": 4.66, "spin_orbit_coupling_included": true, "bare_ionisation_energy_eV": 8.08, "bare_electron_affinity_eV": 2.29}, "film": {"formula": "PtCoO2", "space_group": "R-3m", "lattice_lengths_A": [2.815, 2.815, 17.819], "face": "(0001)", "cells_in_the_ending": 1, "outer_planes_before_relaxing": "Pt, O at 2.0 Å, Co at 3.0 Å", "on_the_relaxed_bare_face": "each element's outermost atom lies at a depth of 0.0 Å for Pt, 2.0 Å for O and 3.0 Å for Co", "note": "The lattice lengths are the unstrained crystal's, and the bare levels the strained film's.", "bare_work_function_eV": 5.2}, "fit": "11 cells of PtCoO₂(0001) on 2 of ScTaO₄(110), with [41-50] along [1-10], in 76.0 Å² and 208 atoms; the film is strained by +2.2% and −1.5% in the plane and +0.1% along its normal", "values": {"electron_barrier_eV": 2.08, "hole_barrier_eV": 3.71, "work_of_separation_J_per_m2": 2.3, "shortest_distance_across_A": 2.02, "interface_dipole_eV": 0.83}, "standard_errors": {}, "definitions": {"electron_barrier_eV": "The substrate's conduction edge less the Fermi level.", "hole_barrier_eV": "The Fermi level less the substrate's valence edge.", "work_of_separation_J_per_m2": "The energy to part the interface into two relaxed slabs, with the film still strained.", "shortest_distance_across_A": "The shortest distance between an atom of the substrate and one of the film.", "interface_dipole_eV": "How far joining raises the film's levels against the substrate's, from where a common vacuum level puts them."}, "search": ["the learned potential PET-MAD, with D3's dispersion, relaxed 32 placings of 2 pairs of endings, and has a work of separation of 2.16 J/m² for this one", "ScTaO₄ ends, before relaxing and in one cell of its face, in ScTaO₂, O₂ at 0.8 Å, O₂ at 2.0 Å, ScTaO₂ at 2.7 Å", "PtCoO₂ ends, before relaxing and in one cell of its face, in Pt, O at 2.0 Å, Co at 3.0 Å"], "other_endings": [], "bonding": "shortest distance across 2.02 Å (Pt–O, the film's atom first); contacts within 1.17 times their covalent radii and 0.7 Å of both atoms' shortest: Pt–O 10.5 per nm² at 2.02–2.19 Å, Pt–Ta 5.3 per nm² at 2.38–2.71 Å, Pt–Sc 2.6 per nm² at 2.59–2.87 Å", "structure": {"cell_A": [[-0.122, 7.434, 0.0], [-10.217, 0.0, 0.0], [0.0, 0.0, 43.2]], "symbols": "O O Sc Ta O O O O Ta Sc O O O O Sc Ta O O O O Ta Sc O O O O Sc Ta O O O O Ta Sc O O O O Sc Ta O O O O Sc Ta O O O O Sc Ta O O O O Ta Sc O O O O Sc Ta O O O O Ta Sc O O O O Sc Ta O O O O Ta Sc O O O O Sc Ta O O O O Ta Sc O O O O Sc Ta O O O O Sc Ta O O O O Sc Ta O O O O Ta Sc O O O Co O Pt O Co O Pt O Co O Pt O Co O Pt O Co O Pt O Co O Pt O Co O Pt O Co O Pt O Co O Pt O Co O Pt O Co O Pt O Co O Pt O Co O Pt O Co O Pt O Co O Pt O Co O Pt O Co O Pt O Co O Pt O Co O Pt O Co O Pt O Co O Pt O Co O Pt", "substrate_atoms": 120, "positions_from_the_learned_potential_A": [[-3.29, 4.35, 7.06], [-3.74, 0.9, 7.0], [-3.51, 6.35, 7.63], [-3.76, 2.64, 7.74], [-5.49, 3.02, 8.16], [-1.76, 6.92, 8.25], [-2.88, 2.36, 9.38], [-4.5, 6.03, 9.39], [-1.08, 6.92, 9.98], [-1.08, 3.19, 10.03], [-0.23, 1.21, 10.23], [-1.99, 5.03, 10.26], [-2.73, 7.32, 11.03], [-4.44, 3.72, 11.08], [-3.61, 1.68, 11.29], [-3.64, 5.41, 11.29], [-0.16, 6.38, 11.82], [-1.89, 2.67, 11.95], [-2.89, 5.33, 13.02], [-4.57, 1.63, 13.12], [-1.09, 2.62, 13.66], [-1.16, 6.33, 13.66], [-0.33, 4.33, 13.86], [-2.02, 0.71, 13.89], [-2.73, 2.98, 14.72], [-4.53, 6.79, 14.75], [-3.71, 4.8, 14.96], [-3.65, 1.08, 14.96], [-0.17, 2.07, 15.49], [-1.98, 5.8, 15.59], [-2.89, 1.0, 16.69], [-4.69, 4.73, 16.79], [-1.22, 5.72, 17.32], [-1.16, 2.0, 17.32], [-0.33, 0.0, 17.53], [-2.14, 3.81, 17.56], [-2.85, 6.08, 18.39], [-4.53, 2.46, 18.42], [-3.71, 0.46, 18.62], [-3.77, 4.18, 18.62], [-0.29, 5.17, 19.16], [-1.98, 1.47, 19.26], [-3.05, 4.1, 20.37], [-4.64, 0.34, 20.49], [-1.32, 5.17, 20.94], [-1.14, 1.49, 20.93], [-0.47, 3.23, 21.23], [-2.24, 7.03, 21.32], [-2.66, 1.78, 22.17], [-4.86, 5.57, 22.32], [-3.83, 3.47, 22.4], [-3.89, 7.23, 22.39], [-10.23, 1.22, 22.76], [-2.37, 4.92, 22.79], [-3.23, 0.14, 24.18], [-4.95, 3.37, 24.22], [-1.59, 4.82, 24.5], [-1.44, 1.17, 24.18], [-0.92, 6.65, 24.47], [-2.35, 2.96, 24.46], [-8.39, 4.35, 7.06], [-8.85, 0.9, 7.0], [-8.62, 6.35, 7.63], [-8.87, 2.64, 7.74], [-0.38, 3.02, 8.16], [-6.87, 6.92, 8.25], [-7.98, 2.36, 9.38], [-9.61, 6.03, 9.39], [-6.19, 6.92, 9.98], [-6.19, 3.19, 10.03], [-5.34, 1.21, 10.23], [-7.1, 5.03, 10.26], [-7.84, 7.32, 11.03], [-9.55, 3.72, 11.08], [-8.72, 1.68, 11.29], [-8.75, 5.41, 11.29], [-5.27, 6.38, 11.82], [-7.0, 2.67, 11.95], [-7.99, 5.33, 13.02], [-9.68, 1.63, 13.12], [-6.2, 2.62, 13.66], [-6.26, 6.33, 13.66], [-5.44, 4.33, 13.86], [-7.13, 0.71, 13.89], [-7.83, 2.98, 14.72], [-9.64, 6.79, 14.75], [-8.82, 4.8, 14.96], [-8.76, 1.08, 14.96], [-5.28, 2.07, 15.49], [-7.09, 5.8, 15.59], [-7.99, 1.0, 16.69], [-9.8, 4.73, 16.79], [-6.32, 5.72, 17.32], [-6.26, 2.0, 17.32], [-5.44, 0.0, 17.53], [-7.25, 3.81, 17.56], [-7.96, 6.08, 18.39], [-9.64, 2.46, 18.42], [-8.82, 0.46, 18.62], [-8.88, 4.18, 18.62], [-5.4, 5.17, 19.16], [-7.09, 1.47, 19.26], [-8.15, 4.06, 20.35], [-9.77, 0.42, 20.47], [-6.46, 5.12, 20.91], [-6.25, 1.44, 20.93], [-5.54, 3.18, 21.17], [-7.35, 6.98, 21.28], [-7.73, 1.74, 22.19], [-9.87, 5.64, 22.11], [-8.99, 3.48, 22.58], [-8.99, 7.26, 22.34], [-5.2, 1.09, 22.7], [-7.43, 4.79, 22.77], [-8.41, 7.29, 24.16], [-10.05, 4.05, 24.34], [-6.29, 4.74, 24.25], [-6.62, 1.15, 24.16], [-5.85, 6.63, 24.5], [-7.59, 2.91, 24.45], [-9.93, 5.78, 36.2], [-8.71, 6.89, 35.33], [-7.38, 0.57, 34.34], [-7.38, 0.57, 32.37], [-7.37, 0.6, 30.35], [-9.94, 5.76, 29.39], [-8.72, 6.88, 28.38], [-8.61, 7.04, 26.32], [-1.48, 0.37, 36.2], [-0.26, 1.49, 35.33], [-9.27, 2.6, 34.34], [-9.27, 2.6, 32.37], [-9.28, 2.6, 30.37], [-1.51, 0.34, 29.41], [-0.3, 1.46, 28.53], [-0.06, 1.57, 26.42], [-0.59, 3.07, 36.2], [-9.6, 4.19, 35.33], [-8.39, 5.3, 34.34], [-8.39, 5.3, 32.37], [-8.4, 5.32, 30.37], [-0.62, 3.04, 29.42], [-9.63, 4.17, 28.42], [-9.77, 4.18, 26.4], [-4.38, 7.13, 36.2], [-3.04, 0.81, 35.33], [-1.83, 1.92, 34.34], [-1.83, 1.92, 32.37], [-1.85, 1.93, 30.36], [-4.41, 7.08, 29.4], [-3.1, 0.75, 28.38], [-3.23, 0.57, 26.35], [-3.37, 2.4, 36.2], [-2.16, 3.52, 35.33], [-0.95, 4.63, 34.34], [-0.95, 4.63, 32.37], [-0.93, 4.65, 30.35], [-3.41, 2.35, 29.38], [-2.18, 3.44, 28.43], [-2.24, 3.14, 26.46], [-2.48, 5.1, 36.2], [-1.27, 6.22, 35.33], [-10.28, 7.33, 34.34], [-10.28, 7.33, 32.37], [-10.27, 7.34, 30.36], [-2.51, 5.06, 29.39], [-1.27, 6.22, 28.44], [-1.08, 6.48, 26.48], [-7.15, 6.45, 36.2], [-5.82, 0.14, 35.33], [-4.61, 1.25, 34.34], [-4.61, 1.25, 32.37], [-4.61, 1.26, 30.35], [-7.17, 6.43, 29.42], [-5.83, 0.08, 28.42], [-5.88, 7.19, 26.44], [-6.14, 1.72, 36.2], [-4.93, 2.84, 35.33], [-3.72, 3.95, 34.34], [-3.72, 3.95, 32.37], [-3.7, 3.94, 30.35], [-6.17, 1.69, 29.37], [-4.96, 2.81, 28.37], [-4.95, 2.97, 26.34], [-5.26, 4.43, 36.2], [-4.05, 5.54, 35.33], [-2.84, 6.65, 34.34], [-2.84, 6.65, 32.37], [-2.84, 6.65, 30.36], [-5.28, 4.39, 29.42], [-4.09, 5.49, 28.49], [-3.6, 5.37, 26.33], [-8.92, 1.05, 36.2], [-7.71, 2.16, 35.33], [-6.5, 3.27, 34.34], [-6.5, 3.28, 32.37], [-6.5, 3.26, 30.37], [-8.94, 1.02, 29.4], [-7.74, 2.14, 28.42], [-7.69, 2.36, 26.4], [-8.03, 3.75, 36.2], [-6.82, 4.87, 35.33], [-5.61, 5.98, 34.34], [-5.61, 5.98, 32.37], [-5.61, 5.98, 30.38], [-8.06, 3.72, 29.43], [-6.86, 4.83, 28.58], [-7.08, 4.86, 26.51]], "relaxed_positions_A": [[-3.29, 4.35, 7.06], [-3.74, 0.9, 7.0], [-3.51, 6.35, 7.63], [-3.76, 2.64, 7.74], [-5.49, 3.02, 8.16], [-1.76, 6.92, 8.25], [-2.88, 2.36, 9.38], [-4.5, 6.03, 9.39], [-1.08, 6.92, 9.98], [-1.08, 3.19, 10.03], [-0.23, 1.21, 10.23], [-1.99, 5.03, 10.26], [-2.73, 7.32, 11.03], [-4.44, 3.72, 11.08], [-3.61, 1.68, 11.29], [-3.64, 5.41, 11.29], [-0.16, 6.38, 11.82], [-1.89, 2.67, 11.95], [-2.89, 5.33, 13.02], [-4.57, 1.63, 13.12], [-1.09, 2.62, 13.66], [-1.16, 6.33, 13.66], [-0.33, 4.33, 13.86], [-2.02, 0.71, 13.89], [-2.73, 2.98, 14.72], [-4.53, 6.79, 14.75], [-3.71, 4.8, 14.96], [-3.65, 1.08, 14.96], [-0.17, 2.07, 15.49], [-1.98, 5.8, 15.59], [-2.89, 1.0, 16.69], [-4.69, 4.73, 16.79], [-1.22, 5.72, 17.32], [-1.16, 2.0, 17.32], [-0.33, 0.0, 17.53], [-2.14, 3.81, 17.56], [-2.85, 6.08, 18.39], [-4.53, 2.46, 18.42], [-3.71, 0.46, 18.62], [-3.77, 4.18, 18.62], [-0.29, 5.17, 19.16], [-1.98, 1.47, 19.26], [-3.05, 4.09, 20.36], [-4.64, 0.32, 20.48], [-1.32, 5.16, 20.94], [-1.14, 1.47, 20.94], [-0.48, 3.22, 21.26], [-2.22, 7.03, 21.33], [-2.68, 1.77, 22.15], [-4.9, 5.56, 22.34], [-3.84, 3.43, 22.44], [-3.88, 7.21, 22.42], [-10.22, 1.21, 22.75], [-2.45, 4.95, 22.77], [-3.23, 0.16, 24.19], [-4.99, 3.29, 24.23], [-1.63, 4.83, 24.46], [-1.41, 1.19, 24.2], [-0.93, 6.64, 24.45], [-2.38, 2.97, 24.43], [-8.39, 4.35, 7.06], [-8.85, 0.9, 7.0], [-8.62, 6.35, 7.63], [-8.87, 2.64, 7.74], [-0.38, 3.02, 8.16], [-6.87, 6.92, 8.25], [-7.98, 2.36, 9.38], [-9.61, 6.03, 9.39], [-6.19, 6.92, 9.98], [-6.19, 3.19, 10.03], [-5.34, 1.21, 10.23], [-7.1, 5.03, 10.26], [-7.84, 7.32, 11.03], [-9.55, 3.72, 11.08], [-8.72, 1.68, 11.29], [-8.75, 5.41, 11.29], [-5.27, 6.38, 11.82], [-7.0, 2.67, 11.95], [-7.99, 5.33, 13.02], [-9.68, 1.63, 13.12], [-6.2, 2.62, 13.66], [-6.26, 6.33, 13.66], [-5.44, 4.33, 13.86], [-7.13, 0.71, 13.89], [-7.83, 2.98, 14.72], [-9.64, 6.79, 14.75], [-8.82, 4.8, 14.96], [-8.76, 1.08, 14.96], [-5.28, 2.07, 15.49], [-7.09, 5.8, 15.59], [-7.99, 1.0, 16.69], [-9.8, 4.73, 16.79], [-6.32, 5.72, 17.32], [-6.26, 2.0, 17.32], [-5.44, 0.0, 17.53], [-7.25, 3.81, 17.56], [-7.96, 6.08, 18.39], [-9.64, 2.46, 18.42], [-8.82, 0.46, 18.62], [-8.88, 4.18, 18.62], [-5.4, 5.17, 19.16], [-7.09, 1.47, 19.26], [-8.14, 4.06, 20.33], [-9.77, 0.41, 20.47], [-6.47, 5.1, 20.92], [-6.24, 1.41, 20.94], [-5.54, 3.16, 21.19], [-7.35, 6.97, 21.27], [-7.73, 1.73, 22.2], [-9.9, 5.63, 22.12], [-9.01, 3.44, 22.66], [-8.99, 7.24, 22.35], [-5.21, 1.05, 22.7], [-7.47, 4.78, 22.76], [-8.43, 7.26, 24.17], [-10.08, 4.04, 24.36], [-6.28, 4.73, 24.22], [-6.63, 1.16, 24.15], [-5.88, 6.64, 24.5], [-7.59, 2.91, 24.45], [-9.92, 5.77, 36.2], [-8.71, 6.89, 35.34], [-7.38, 0.56, 34.34], [-7.38, 0.56, 32.37], [-7.37, 0.59, 30.36], [-9.95, 5.74, 29.39], [-8.72, 6.87, 28.37], [-8.62, 7.0, 26.33], [-1.48, 0.36, 36.2], [-0.26, 1.48, 35.34], [-9.27, 2.59, 34.34], [-9.27, 2.59, 32.37], [-9.28, 2.58, 30.38], [-1.5, 0.33, 29.42], [-0.3, 1.44, 28.53], [-0.07, 1.56, 26.38], [-0.59, 3.06, 36.2], [-9.6, 4.18, 35.34], [-8.39, 5.29, 34.34], [-8.39, 5.29, 32.37], [-8.4, 5.31, 30.38], [-0.62, 3.03, 29.42], [-9.63, 4.15, 28.42], [-9.76, 4.15, 26.4], [-4.37, 7.12, 36.2], [-3.04, 0.8, 35.34], [-1.83, 1.91, 34.34], [-1.83, 1.91, 32.37], [-1.85, 1.92, 30.37], [-4.41, 7.07, 29.41], [-3.09, 0.73, 28.37], [-3.2, 0.57, 26.35], [-3.37, 2.39, 36.2], [-2.15, 3.51, 35.34], [-0.95, 4.62, 34.34], [-0.95, 4.62, 32.37], [-0.94, 4.64, 30.36], [-3.4, 2.34, 29.38], [-2.18, 3.43, 28.43], [-2.24, 3.15, 26.46], [-2.48, 5.09, 36.2], [-1.27, 6.21, 35.34], [-10.28, 7.32, 34.34], [-10.28, 7.32, 32.37], [-10.27, 7.32, 30.37], [-2.52, 5.06, 29.39], [-1.27, 6.21, 28.44], [-1.07, 6.45, 26.47], [-7.15, 6.44, 36.2], [-5.81, 0.13, 35.34], [-4.61, 1.24, 34.34], [-4.61, 1.24, 32.37], [-4.61, 1.25, 30.35], [-7.17, 6.42, 29.43], [-5.84, 0.08, 28.43], [-5.91, 7.24, 26.43], [-6.14, 1.71, 36.2], [-4.93, 2.83, 35.34], [-3.72, 3.94, 34.34], [-3.72, 3.94, 32.37], [-3.7, 3.93, 30.36], [-6.17, 1.68, 29.38], [-4.96, 2.8, 28.37], [-4.94, 2.93, 26.36], [-5.26, 4.42, 36.2], [-4.04, 5.53, 35.34], [-2.84, 6.64, 34.34], [-2.84, 6.65, 32.37], [-2.84, 6.64, 30.37], [-5.28, 4.38, 29.43], [-4.1, 5.49, 28.49], [-3.59, 5.36, 26.27], [-8.92, 1.04, 36.2], [-7.7, 2.15, 35.34], [-6.5, 3.26, 34.34], [-6.5, 3.27, 32.37], [-6.5, 3.25, 30.38], [-8.94, 1.01, 29.4], [-7.73, 2.12, 28.42], [-7.67, 2.35, 26.41], [-8.03, 3.74, 36.2], [-6.82, 4.86, 35.34], [-5.61, 5.97, 34.34], [-5.61, 5.97, 32.37], [-5.61, 5.97, 30.39], [-8.06, 3.71, 29.44], [-6.86, 4.82, 28.57], [-6.98, 4.86, 26.48]], "largest_force_eV_per_A": 0.069}, "run_times": ["structure search with the learned potential PET-MAD and D3 (208 atoms): 630 s on 16 vCPUs (AMD EPYC).", "r²SCAN+rVV10 potentials and edges of a bulk crystal in our DFT code (12 atoms): 5 s on 16 vCPUs (AMD EPYC).", "HSE06 band edges of a bulk crystal in our DFT code (12 atoms): 11 s on 16 vCPUs (AMD EPYC).", "r²SCAN+rVV10 relaxation of a slab in our DFT code, 3 runs (88 to 208 atoms): 90 to 931 s each on 16 vCPUs (AMD EPYC, Intel Xeon).", "r²SCAN+rVV10 single point of a slab in our DFT code, 3 runs (88 to 208 atoms): 102 to 537 s each on 16 vCPUs (AMD EPYC, Intel Xeon)."]}